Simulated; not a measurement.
{"formula": "RaLaBr4", "space_group": "C2/c", "property": "orbital make-up of the electronic states", "method": {"name": "r²SCAN+rVV10, with Löwdin's projections of the states", "program": "our DFT code", "known_error": "In our tests on 61 crystals, our DFT code and VASP agreed within 0.05 eV on a centre and 1 point on a share nine times in ten, but another choice of orbitals often changes a share by 10 to 60% of itself, and typically moves a centre by 0.1 eV, or by 0.3 for an early metal's d and 0.7 for a metal's p."}, "notes": ["Our DFT code projects the states on free atoms' orbitals, made orthogonal by Löwdin's method, and our own script averages over energy, so counts and shares are approximate.", "A shell's centre is the mean energy of the middle 80% of its filled states, over all its element's atoms, and its marks are the means around their 10% and 90% points. Its count includes its share of the bonds, so a formally empty shell has one too.", "Energies are from the Fermi level, and states are counted down to −12 eV, or −17 for La 5d and Br 4p. A shell may have gaps between its marks, so its centre is a mean and needn't be a level. Weight in a distant band can pull a mark far out, and the centre too.", "Densities of states are of both spins, and are converged to about 5%, except beside narrow peaks and in dips. Those at the Fermi level are averaged over about 0.1 eV, so beside a steep edge they take in its tail.", "The rest of the states lies in shells that aren't named, such as most elements' outer s, or in no orbital, as between the atoms. Most metals' empty p shells aren't projected on, so their neighbours' counts and shares take in part of that weight.", "The empty d shell of Ra is projected on for the shares, and not for the counts.", "The d shells of Ra and La are wide enough to take in part of the neighbours' states, so their weight in the filled states and at the Fermi level can be too high.", "The f shell of La is empty in the free atom, so its count is mixed in from other states, and its weight in the filled states and at the Fermi level depends much on the projection.", "These states are calculated without spin–orbit coupling, which would split Br 4p.", "The remaining notes are on the crystal's structure and ground state.", "Nearly all the compounds of Ra from which the hull is built are copies of like elements' compounds, so a missing competing phase is likelier than usual."], "caution": "Some of these results are doubtful; see the notes after them.", "structure": {"cell": {"a": 9.796, "b": 14.202, "c": 7.031, "beta": 121.38}, "sites": [["Ra", "4e", 0, 0.1365, 0.25], ["La", "4e", 0, 0.5006, 0.25], ["Br", "8f", 0.1127, 0.3277, 0.5823], ["Br", "8f", 0.2069, 0.0639, 0.7863]], "relaxed_in": "r²SCAN+rVV10", "starting_structure": "a guess, made by putting other elements into another crystal's structure, with its cell estimated from like compounds, by learned potentials and a fit to DFT's volumes"}, "values": {"filled_shells": {"La 5d": {"electrons_per_atom": 1.8, "centre_eV": -3.99, "lower_mark_eV": -6.9, "upper_mark_eV": -0.6}, "La 4f": {"electrons_per_atom": 0.2, "centre_eV": -3.02, "lower_mark_eV": -6.2, "upper_mark_eV": -0.2}, "Br 4p": {"electrons_per_atom": 5.5, "centre_eV": -5.93, "lower_mark_eV": -6.9, "upper_mark_eV": -5.1}}, "states_at_the_fermi_level_per_eV_per_atom": 0.09, "mean_states_per_eV_per_atom_in_ranges_from_the_fermi_level": {"−1.5 to 0 eV": 0.094, "−0.3 to 0 eV": 0.081, "0 to 0.3 eV": 0.1, "0 to 1.5 eV": 2.08}, "shares_at_the_fermi_level_percent": {"La 5d": 49, "La 4f": 41, "Ra 6d": 3, "Br 4p": 2, "the rest": 5}, "states_at_the_fermi_level_per_eV_per_atom_of_its_element": {"Ra 6d": 0.014, "La 5d": 0.27, "La 4f": 0.22, "Br 4p": 0.003}}, "ground_state": {"method": "r²SCAN+rVV10", "program": "our DFT code", "energy_above_hull_meV_per_atom": 1, "magnetic_order": "none"}, "notes_on_the_results": {"notes": ["Averaged over about 0.1 eV, the curve that gives the ranges' means has 0.010 at its own Fermi level, so the figures at the Fermi level depend much on how the states are smeared and sampled.", "Within 1.5 eV of the Fermi level the density of states, per eV and atom and averaged over about 0.1 eV, is highest (5.43) at +0.65 eV. It stays above half of that from +0.53 to +0.88 eV. Unaveraged, it is under 0.002, as in a gap or a very light band, from about −0.13 to +0.13 eV.", "The remaining notes are on the crystal's structure and ground state.", "The ground state's bands, in r²SCAN+rVV10, touch or overlap only slightly, and that functional can close a real gap."]}, "run_times": {"this_property": ["Our DFT code, r²SCAN+rVV10 single point with density of states, 2 runs (12 atoms, 5×5×5 k-mesh, 11×11×11 k-mesh for the density of states): 2.2 to 2.3 min each on 16 vCPUs (Intel Xeon).", "Of these, the runs added for the analysis of the shells (methods run: r²SCAN+rVV10) used 35 vCPU-minutes.", "Of these, the runs added for the analysis of the Fermi level (methods run: r²SCAN+rVV10) used 37 vCPU-minutes.", "A calculation may also rest on runs that weren't added for it."]}}